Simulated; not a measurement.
{"formula": "InTi5Te8", "space_group": "C2/m", "property": "orbital make-up of the electronic states", "method": {"name": "r²SCAN+rVV10, with Löwdin's projections of the states", "program": "our DFT code", "known_error": "In our tests on 61 crystals, our DFT code and VASP agreed within 0.05 eV on a centre and 1 point on a share nine times in ten, but another choice of orbitals often changes a share by 10 to 60% of itself, and typically moves a centre by 0.1 eV, or by 0.3 for an early metal's d and 0.7 for a metal's p."}, "notes": ["Our DFT code projects the states on free atoms' orbitals, made orthogonal by Löwdin's method, and our own script averages over energy, so counts and shares are approximate.", "A shell's centre is the mean energy of the middle 80% of its filled states, over all its element's atoms, and its marks are the means around their 10% and 90% points. Its count includes its share of the bonds, so a formally empty shell has one too.", "Energies are from the Fermi level, and states are counted down to −17 eV. A shell may have gaps between its marks, so its centre is a mean and needn't be a level. Weight in a distant band can pull a mark far out, and the centre too.", "Densities of states are of both spins, and are converged to about 5%, except beside narrow peaks and in dips. Those at the Fermi level are averaged over about 0.1 eV, so beside a steep edge they take in its tail.", "The rest of the states lies in shells that aren't named, such as most elements' outer s, or in no orbital, as between the atoms. Most metals' empty p shells aren't projected on, so their neighbours' counts and shares take in part of that weight.", "These states are calculated without spin–orbit coupling, which would split In 5p and Te 5p.", "The remaining notes are on the crystal's structure and ground state.", "r²SCAN+rVV10 can give a metal moments that are too large, or that the real one lacks, and can choose the wrong order."], "values": {"filled_shells": {"In 5s": {"electrons_per_atom": 1.9, "centre_eV": -4.43, "lower_mark_eV": -6.3, "upper_mark_eV": -2.2}, "In 5p": {"electrons_per_atom": 1.0, "centre_eV": null, "lower_mark_eV": null, "upper_mark_eV": -1.2}, "Ti 3d": {"electrons_per_atom": 2.9, "centre_eV": -2.12, "lower_mark_eV": -5.6, "upper_mark_eV": -0.3}, "Te 5s": {"electrons_per_atom": 1.8, "centre_eV": -11.67, "lower_mark_eV": -12.5, "upper_mark_eV": -9.3}, "Te 5p": {"electrons_per_atom": 4.5, "centre_eV": -3.31, "lower_mark_eV": -5.3, "upper_mark_eV": -1.7}}, "states_at_the_fermi_level_per_eV_per_atom": 0.37, "mean_states_per_eV_per_atom_in_ranges_from_the_fermi_level": {"−1.5 to 0 eV": 0.37, "−0.3 to 0 eV": 0.39, "0 to 0.3 eV": 0.59, "0 to 1.5 eV": 1.0}, "shares_at_the_fermi_level_percent": {"Ti 3d": 83, "Te 5p": 9, "In 5p": 2, "Te 5s": 1, "the rest": 4}, "states_at_the_fermi_level_per_eV_per_atom_of_its_element": {"In 5s": 0.015, "In 5p": 0.13, "Ti 3d": 0.87, "Te 5s": 0.005, "Te 5p": 0.062}}, "structure": {"cell": {"a": 20.233, "b": 3.852, "c": 9.696, "beta": 104.26}, "sites": [["In", "2a", 0, 0, 0], ["Ti", "2d", 0, 0.5, 0.5], ["Ti", "4i", 0.1481, 0, 0.4945], ["Ti", "4i", 0.2102, 0, 0.8517], ["Te", "4i", 0.0716, 0, 0.6854], ["Te", "4i", 0.2588, 0, 0.3431], ["Te", "4i", 0.3425, 0, 0.9994], ["Te", "4i", 0.4161, 0, 0.6904]], "relaxed_in": "r²SCAN+rVV10", "starting_structure": "a guess, made by putting other elements into another crystal's structure, and relaxing or resizing it with learned potentials"}, "ground_state": {"method": "r²SCAN+rVV10", "program": "our DFT code", "energy_above_hull_meV_per_atom": 23, "magnetic_order": "ferromagnetic"}, "notes_on_the_results": {"notes": ["Part of In 5p lies far down, among the s bands, which pull its lower mark down to −12.0 eV, and can pull its centre too, which comes out at −5.05 eV, so neither is given as a value.", "Within 1.5 eV of the Fermi level the density of states, per eV and atom and averaged over about 0.1 eV, is highest (1.27) at +1.05 eV. Within 1.5 eV of the Fermi level it is lowest (0.26) at −1.20 eV."]}, "run_times": {"this_property": ["Our DFT code, r²SCAN+rVV10 single point with density of states (14 atoms, 324 k-points, 2,023-point k-mesh for the density of states, spin-polarised): 5.8 min on 16 vCPUs (Intel Xeon)."]}}